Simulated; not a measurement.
{"reaction": "CoCp(CO)2 + Si(CH3)(OSiH3)3 → Co(CH3)(CO)2 + Si(OSiH3)3(cyclo[CHCHCHCHCH])", "site": "Si(CH3)(OSiH3)3 stands for a methyl. The surface is a low-k SiOCH.", "what": "Exchange. It breaks Co–C and Si–C, and makes Co–C and Si–C.", "abbreviations": {"Cp": "cyclopentadienyl, C5H5"}, "about": "In area-selective deposition, unwanted growth often starts at a few sites or flaws of the surface that should stay bare. This is one first reaction at such a site, of a precursor, a fragment of one, an inhibitor, a co-reactant or a by-product. The second reactant is a small molecule that stands for one site of a surface, and its other groups only cap the bonds that would go on into the solid. It's free in the gas, so it lacks the solid's stiffness, crowding and neighbouring sites, and a cap that bends round and binds can set a value or a trend. Each molecule is taken as a monomer, though some dimerise, as many of Al's do. The entropies and rates are those of two free molecules, so they don't give a chance of sticking to a surface. The reaction was listed by rule, so the same pair may react faster in another way, and its molecules may never have been made. A complex may be held by a cap, and needn't be the lowest. Formulas show which atoms were joined at the start, and no multiple bonds.", "method": {"program": "PySCF 2.15.1, in Gaussian basis sets with density fitting. Elements beyond Kr have scalar-relativistic core potentials, and lighter ones no relativity.", "search": "The learned potential OrbMol-v2 searched each molecule's shapes, conformers and spins. It sought the path from random guesses with the bonds half made, and by drawing the free molecules together, and followed each saddle down on both sides. Isomers of one complex are taken to interconvert freely.", "structures": "The lowest few forms of each molecule and the lowest path's saddles were relaxed in ωB97X-D3(BJ), in def2-TZVP with def2-SVP on C and H. So were that path's intermediates, and the reactants' complex and the deepest one where the potential binds them by over 34 kJ/mol, in one whole spin. That functional also gave the harmonic vibrations (by finite differences), the dipoles, the Mayer bond orders and the Hirshfeld charges, whose free atoms are spherical, spin-restricted Hartree–Fock ones.", "energies": "Single points on those structures in def2-TZVPD, with no counterpoise correction. ωB97M-V is the main method, and each molecule has the spin that is lowest in it. Open shells are unrestricted, and so is a singlet saddle, pair's complex or molecule with a partly filled d shell, where ωB97X-D3(BJ) finds that lower. Those states were tested for stability only in that functional, from which the others start. The d⁰ molecules of Cr, Ru and Os were tested too, unless a doubt says otherwise, but are taken as open shells only where all four functionals prefer that by 8 kJ/mol or more, since exact exchange favours it. Other singlet molecules are restricted and untested. r²SCAN has no exact exchange, and usually puts barriers too low. Spin–orbit coupling is left out, but for the levels of free O, OH and halogen atoms, which are from separate first-order PBE0 runs in our DFT code.", "thermal_terms": "Ideal gases at 1 bar, of rigid rotors with unscaled harmonic vibrations, each in one conformer. The entropy of modes under about 100 cm⁻¹ is damped by Grimme's formula. All the methods share these terms.", "rates": "Transition-state theory from the free reactants over each saddle, with Eckart's tunnelling. That is in series with their meeting, as hard spheres 5 Å across, and with the products' parting, by detailed balance with such a meeting (or for a single product, with its falling apart at kT/h). They're forward rates, in the limit of high pressure, with any complex in a steady state. An error of 10 kJ/mol changes one eightfold at 300 °C. The shared entropies' error can be tenfold too, and isn't in the spread."}, "known_errors": ["Against measurements on small molecules, ωB97M-V missed three of our five marks. Its reaction enthalpies are off by 7 kJ/mol on average (8%) in 27 cases with no transition metal, which passed, and by 20 (24%) in 14 with one, which missed. Its 16 rates of abstraction are off threefold on average, which passed. Its 12 other rates are off twentyfold, and their changes between like cases by 106%, which missed. The worst are its only two of transition metals: Ti(NMe2)4 with NH3 is ten million times too slow, for no known reason, and Fe(CO)4 with H2, which changes spin, 20,000 times too fast. Its 20 activation energies are off by 7 kJ/mol (42%), which missed. In that order CCSD(T), which lacks that Ti case, is off by 6%, 16%, elevenfold, eightfold and 21%. Four more cases have no calculated rate. Nearly all the rates are of silanes and germanes, and none is of Mo, W, Ru, Rh or Ir, nor of an exchange between centres, a silylation, an addition to an oxo or a transfer of O.", "In 47 random cases with a rate, most of them small, a separate search from other random starts gave one over ten times higher in 1 (2%), by 300,000 times, and over ten times lower in 2.", "DFT refines only the potential's lowest saddle for a stage, unless that fails. ", "No site's model was checked against a measurement on a surface. So a small difference between two sites may be chance."], "molecules": {"CoCp(CO)2": {"spin": "singlet", "reacting_bonds": ["Co–C 2.06 Å, order 0.51; summed over that group's 5 donor atoms, 2.08"], "charges_e": ["Co -0.00"], "dipole_D": 2.05, "symmetry_number": 1}, "Si(CH3)(OSiH3)3": {"spin": "singlet", "reacting_bonds": ["Si–C 1.84 Å, order 1.22"], "charges_e": ["Si +0.57"], "dipole_D": 0.15, "symmetry_number": 3}, "Co(CH3)(CO)2": {"spin": "triplet", "other_spins_over_it_kJ_mol": {"singlet, as one determinant that mixes spins (⟨S²⟩ is 0.61 in ωB97M-V), so the pure spin's gap can be twice this": {"ωB97M-V": 46.1, "PW6B95-D3(BJ)": 40.7, "PBE0-D3(BJ)": 42.2, "r²SCAN-D4": 18.9}}, "reacting_bonds": ["Co–C 1.99 Å, order 0.93"], "charges_e": ["Co +0.18"], "dipole_D": 2.02, "symmetry_number": 1}, "Si(OSiH3)3(cyclo[CHCHCHCHCH])": {"spin": "singlet", "reacting_bonds": ["Si–C 1.87 Å, order 0.98"], "charges_e": ["Si +0.56"], "dipole_D": 0.71, "symmetry_number": 1}}, "reaction_enthalpy_at_298_K_kJ_mol": {"ωB97M-V": 204.5, "PW6B95-D3(BJ)": 217.1, "PBE0-D3(BJ)": 209.2, "r²SCAN-D4": 259.5, "range": "55.0 kJ/mol, 25% of their mean size", "signs": "agree"}, "of_which_zero_point_kJ_mol": -13.6, "reaction_entropy_at_298_K_J_mol_K": 43.7, "ωB97M-V_reaction_free_energy_at_1_bar_kJ_mol": {"100 °C": 188.7, "200 °C": 184.9, "300 °C": 181.0, "400 °C": 177.2}, "paths": [{"whole_spin": "singlet", "tries": 248, "path": "The lowest found. A lower one may exist.", "stages": [{"imaginary_mode_cm-1": "78i", "enthalpy_over_the_free_reactants_at_298_K_kJ_mol": {"ωB97M-V": 214.3, "PW6B95-D3(BJ)": 210.6, "PBE0-D3(BJ)": 208.1, "r²SCAN-D4": 209.3, "range": "6.2 kJ/mol, 3% of their mean size", "signs": "agree"}, "of_which_zero_point_kJ_mol": 2.5, "entropy_at_298_K_J_mol_K": -218.7, "parting": ["Co–C 2.04 Å, order 0.64; summed over that group's 5 donor atoms, 0.96", "Si–C 2.04 Å, order 0.71"], "forming": ["Co–C 2.07 Å, order 0.53", "Si–C 3.00 Å, order 0.07"], "other_bonds_between_the_two": ["Co–Si 2.31 Å, order 0.52"], "charge_on_the_first_reactants_atoms_e": 0.01, "structure_Å": "Co 0.00 0.00 0.00; C -1.97 1.59 2.54; H -1.92 2.29 3.38; C -1.86 1.90 1.21; H -1.76 2.90 0.78; C -1.88 0.66 0.42; H -2.47 0.66 -0.50; C -2.08 -0.41 1.41; H -2.24 -1.46 1.18; C -2.09 0.15 2.67; H -2.17 -0.39 3.61; C 0.67 0.91 1.41; O 1.21 1.39 2.28; C 1.64 -0.57 -0.42; O 2.69 -0.92 -0.70; C -0.81 -1.05 -1.59; H -0.75 -1.67 -0.68; H -0.23 -1.58 -2.36; H -1.87 -1.00 -1.87; Si -0.31 0.86 -2.12; O -1.70 1.14 -2.94; Si -2.47 2.56 -3.25; H -1.58 3.51 -3.97; H -3.64 2.24 -4.10; H -2.93 3.18 -1.98; O 0.91 0.48 -3.16; Si 1.74 1.39 -4.25; H 2.58 0.48 -5.06; H 2.61 2.37 -3.54; H 0.79 2.13 -5.13; O 0.04 2.40 -1.61; Si 1.23 3.25 -0.87; H 1.60 4.40 -1.74; H 0.74 3.76 0.43; H 2.43 2.40 -0.65"}, {"imaginary_mode_cm-1": "73i", "enthalpy_over_the_free_reactants_at_298_K_kJ_mol": {"ωB97M-V": 255.9, "PW6B95-D3(BJ)": 259.3, "PBE0-D3(BJ)": 252.1, "r²SCAN-D4": 247.2, "range": "12.1 kJ/mol, 5% of their mean size", "signs": "agree"}, "of_which_zero_point_kJ_mol": -0.5, "entropy_at_298_K_J_mol_K": -215.8, "parting": ["Co–C 2.04 Å, order 0.51; summed over that group's 5 donor atoms, 0.57", "Si–C 3.06 Å, order 0.03"], "forming": ["Co–C 1.97 Å, order 0.97", "Si–C 2.23 Å, order 0.45"], "other_bonds_between_the_two": ["Co–Si 2.23 Å, order 0.62"], "charge_on_the_first_reactants_atoms_e": 0.18, "structure_Å": "Co 0.00 0.00 0.00; C 2.13 1.14 -3.50; H 2.27 1.78 -4.38; C 2.90 -0.07 -3.21; H 3.71 -0.46 -3.84; C 2.48 -0.60 -2.04; H 2.87 -1.50 -1.56; C 1.35 0.23 -1.51; H 1.68 0.67 -0.53; C 1.22 1.33 -2.52; H 0.51 2.15 -2.45; C -1.17 -0.59 1.18; O -1.92 -1.05 1.91; C -1.14 1.25 -0.67; O -1.93 1.98 -1.05; C 1.16 -1.29 0.94; H 2.00 -1.61 0.32; H 1.55 -0.67 1.78; H 0.70 -2.18 1.39; Si -0.22 -1.33 -1.78; O -0.35 -0.94 -3.37; Si 0.21 -1.47 -4.82; H -0.93 -2.08 -5.56; H 1.27 -2.49 -4.63; H 0.73 -0.33 -5.60; O 0.58 -2.74 -1.64; Si 0.03 -4.21 -1.16; H -1.00 -4.71 -2.11; H -0.56 -4.14 0.20; H 1.18 -5.14 -1.15; O -1.80 -1.71 -1.42; Si -3.12 -1.74 -2.41; H -2.90 -2.65 -3.57; H -3.43 -0.38 -2.91; H -4.26 -2.24 -1.61"}], "lowest_complexes_found": [{"what": "the products' complex", "enthalpy_over_the_free_reactants_at_298_K_kJ_mol": {"ωB97M-V": 137.6, "PW6B95-D3(BJ)": 148.7, "PBE0-D3(BJ)": 135.5, "r²SCAN-D4": 120.7, "range": "28.0 kJ/mol, 21% of their mean size", "signs": "agree"}, "entropy_at_298_K_J_mol_K": -200.2, "parting": ["Co–C 2.00 Å, order 0.49; summed over that group's 5 donor atoms, 2.21", "Si–C 5.02 Å, order 0.00"], "forming": ["Co–C 2.00 Å, order 0.94", "Si–C 1.86 Å, order 1.06"], "charge_on_the_first_reactants_atoms_e": 0.1}, {"what": "an intermediate that of the reacting bonds has only the old Co–C and the new Co–C", "enthalpy_over_the_free_reactants_at_298_K_kJ_mol": {"ωB97M-V": 192.2, "PW6B95-D3(BJ)": 199.3, "PBE0-D3(BJ)": 193.2, "r²SCAN-D4": 180.0, "range": "19.3 kJ/mol, 10% of their mean size", "signs": "agree"}, "entropy_at_298_K_J_mol_K": -201.2, "parting": ["Co–C 2.05 Å, order 0.60; summed over that group's 5 donor atoms, 1.23", "Si–C 2.66 Å, order 0.13"], "forming": ["Co–C 2.00 Å, order 0.90", "Si–C 2.86 Å, order 0.14"], "other_bonds_between_the_two": ["Co–Si 2.16 Å, order 0.82"], "charge_on_the_first_reactants_atoms_e": 0.15}]}, {"whole_spin": "triplet", "tries": 296, "path": "The lowest found. A lower one may exist.", "stages": [{"imaginary_mode_cm-1": "131i", "enthalpy_over_the_free_reactants_at_298_K_kJ_mol": {"ωB97M-V": 231.6, "PW6B95-D3(BJ)": 237.0, "PBE0-D3(BJ)": 237.9, "r²SCAN-D4": 271.5, "range": "39.9 kJ/mol, 16% of their mean size", "signs": "agree"}, "of_which_zero_point_kJ_mol": -5.2, "entropy_at_298_K_J_mol_K": -200.7, "parting": ["Co–C 2.18 Å, order 0.35; summed over that group's 5 donor atoms, 0.92", "Si–C 2.76 Å, order 0.22"], "forming": ["Co–C 2.08 Å, order 0.72", "Si–C 1.99 Å, order 0.75"], "other_bonds_between_the_two": ["Co–Si 2.67 Å, order 0.23"], "charge_on_the_first_reactants_atoms_e": 0.28, "spin_on_them": 1.95, "structure_Å": "Co 0.00 0.00 0.00; C -1.06 -0.16 1.90; H -0.63 -0.92 2.55; C -2.22 -0.40 0.98; H -3.02 -1.01 1.42; C -2.62 0.95 0.53; H -3.44 1.14 -0.16; C -1.74 1.87 1.02; H -1.74 2.94 0.80; C -0.76 1.18 1.86; H 0.02 1.68 2.45; C 1.50 1.10 -0.44; O 2.32 1.76 -0.87; C 1.01 -1.58 0.27; O 1.66 -2.49 0.43; C -0.83 0.31 -1.88; H -1.83 -0.03 -2.18; H -0.14 0.02 -2.69; H -0.90 1.41 -1.90; Si -1.95 -1.77 -0.45; O -1.84 -2.99 0.67; Si -1.53 -4.58 0.40; H -1.77 -5.30 1.68; H -0.12 -4.80 -0.01; H -2.44 -5.13 -0.64; O -1.13 -2.52 -1.67; Si -0.09 -2.67 -2.91; H 1.23 -2.07 -2.58; H 0.10 -4.12 -3.14; H -0.63 -2.04 -4.14; O -3.46 -1.62 -1.07; Si -4.08 -2.19 -2.49; H -3.94 -3.66 -2.58; H -3.40 -1.56 -3.65; H -5.52 -1.83 -2.51"}]}], "rates": {"whole_spin": "triplet", "°C": [100, 200, 300, 400], "log10_rate_constant_cm3_per_molecule_and_s": {"ωB97M-V": [-49.3, -42.3, -37.6, -34.3], "PW6B95-D3(BJ)": [-50.1, -42.9, -38.1, -34.7], "PBE0-D3(BJ)": [-50.2, -43.0, -38.2, -34.8], "r²SCAN-D4": [-54.9, -46.7, -41.2, -37.4], "range": [5.6, 4.4, 3.6, 3.1]}, "ωB97M-V_log10_chance_per_collision": [-39.7, -32.7, -28.1, -24.8], "ωB97M-V_limited_at_300_°C_by": "a saddle", "ωB97M-V_tunnelling_factor_at_the_highest_saddle": [1.0, 1.0, 1.0, 1.0]}, "doubts": ["Some of these results are doubtful; see the notes after them."], "notes_on_the_results": {"doubts": ["The rate is the triplet path's, which the reactants in their lowest spins can reach only by a change of spin. That crossing wasn't calculated, and can make it far slower.", "The singlet path, which the reactants enter with no crossing, gives a log10 rate constant of -40.6 at 300 °C in ωB97M-V, which is what would remain if they never crossed on the way in."]}, "run_times": ["search over shapes, conformers and spins, with the learned potential OrbMol-v2, 3 runs (9 to 20 atoms): 38 to 109 s each on 4 vCPUs (AMD EPYC, Intel Xeon).", "ωB97X-D3(BJ) relaxations and vibrations, and single points in four functionals, in PySCF, 2 runs (9 to 15 atoms): 1,407 to 2,814 s each on 8 vCPUs (AMD EPYC).", "ωB97X-D3(BJ) relaxations and vibrations, and single points in four functionals, in PySCF, 2 runs (20 to 26 atoms): 697 to 2,479 s each on 16 vCPUs (AMD EPYC).", "search over shapes, conformers and spins, with the learned potential OrbMol-v2 (26 atoms): 172 s on 16 vCPUs (AMD EPYC).", "search for a reaction's path, with the learned potential OrbMol-v2, 4 runs (35 atoms): 1,981 to 3,604 s each on 16 vCPUs (AMD EPYC, Intel Xeon).", "ωB97X-D3(BJ) saddle search and vibrations, and single points in four functionals, in PySCF, 3 runs (35 atoms): 9,754 to 17,661 s each on 32 vCPUs (AMD EPYC, Intel Xeon).", "ωB97X-D3(BJ) relaxation of a complex, its vibrations, and single points in four functionals, in PySCF, 2 runs (35 atoms): 11,898 to 16,777 s each on 32 vCPUs (AMD EPYC, Intel Xeon)."]}